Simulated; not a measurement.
{"material": "P4₂/mnm TaO₂(110) on R-3m KPrS₂(0001)", "family": "metals on semiconductors and insulators", "design": {"substrate": "KPrS2", "film": "TaO2", "fit": 1}, "method": "One abrupt interface between two stoichiometric slabs in vacuum, at 0 K, with the film strained to the substrate. Indices are on the axes of each space group's standard setting. Each crystal was relaxed beforehand in r²SCAN+rVV10 in VASP. The learned potential PET-MAD ranked its faces and endings, and with D3 chose the arrangement, and but for magnetic metals and some other magnets set the film's thinning and inner displacements and each slab's far face, which DFT holds as they are. r²SCAN+rVV10 in our DFT code (PAW, 480 eV, dipole correction) relaxed up to 6 Å on each side of the interface, and the same atoms of each slab alone, for up to three pairs of endings. The values are those of the pair with the highest work of separation less the cost of its two cuts, which is the potential's less what the bare slabs gain in DFT. Band edges are those of the unstrained bulk crystals in HSE06, plus any spin–orbit shift from r²SCAN in VASP, lined up by the atoms' potentials in each slab's middle, and followed to the interface along any field there.", "check_against_measurements": {"summary": "The barriers were compared with published measurements on 249 pairs, whatever face was measured and with a pair's two barriers related by its measured gap, and were 0.45 eV off for electrons and 0.53 for holes (root mean square), with the largest misses on wide gaps. Their differences between two substrates under one metal beat predicting none, though for electrons only narrowly without the gaps of over 5 eV, but those between two metals on one substrate didn't: they were 0.44 eV off against 0.38, though 70% of those measured at 0.2 eV or more had the right sign. The works were compared with those of 62 pairs, mostly from liquid drops on ceramics or glass and then raised by 28% (the median by which the solid metals' calculated surface energies exceed their liquids' measured surface tensions), and were 0.76 J/m² too high on average, most of all on nitrides, SiC and diamond, and their differences were worse than predicting none (1.04 against 0.54 J/m²). The dipole is unchecked. Where two metals' barriers were calculated to differ by 0.65 eV or more, the measured difference was typically a third of that, so a ranking of metals is the calculation's, and may not hold in real contacts. The 25 electron barriers that were calculated at 0.6 eV or less, with 1.5 eV or more for holes, were 0.5 eV too low on average. About a fifth of the library was added after this comparison: most of its magnets, ordered alloys and semimetals, every crystal of over 24 atoms, and those with Pr, Nd or a noble gas. Eleven electron barriers with those metals, seven of them Cr's, were then 0.77 eV off, or 0.43 without Cr on BN, which was 2.2 eV too low. Three more were stopped unfinished.", "properties": {"electron barrier": {"bar": "missed, with an error in a change of substrate of 0.63 eV, against a bar of 0.40 and 1.31 for predicting no change", "least_change_taken_as_resolved": "0.65 eV"}, "hole barrier": {"bar": "missed, with an error in a change of substrate of 0.80 eV, against a bar of 0.40 and 1.71 for predicting no change", "least_change_taken_as_resolved": "0.8 eV"}}, "failed": {"a barrier's change between two metals on one substrate": "an error of 0.44 eV, against a bar of 0.40 and 0.38 for predicting no change", "work of separation": "an error in a change of 1.04 J/m², against a bar of 0.45 and 0.54 for predicting no change"}}, "known_limit": "Against measurements of liquid metals on crystals with a gap, this method's works of separation did worse than predicting no change. They are those of ideal, clean faces, and can be many times the measured ones, above all on diamond, SiC and nitrides.", "warnings": ["The 4f electrons of Pr are held in the core, as for a trivalent atom, by pslibrary's PAW files with an added f projector that was set by agreement with VASP.", "In real KPrS₂, 4f levels can lie inside this gap, which may then be narrower, and neither code has them.", "Nothing tests how far the two crystals would react in time, or whether this interface could be grown. Other faces, endings or oxygen contents can give very different values."], "caution": "Some of these results are doubtful; see the notes after them.", "substrate": {"formula": "KPrS2", "space_group": "R-3m", "lattice_lengths_A": [4.207, 4.207, 21.896], "face": "(0001)", "cells_in_the_ending": 2, "outer_planes_before_relaxing": "K, S₂ at 2.1 Å", "on_the_relaxed_bare_face": "each element's outermost atom lies at a depth of 0.0 Å for K, 1.7 Å for S and 3.3 Å for Pr", "hse06_gap_eV": 3.08, "r2scan_rvv10_gap_without_spin_orbit_coupling_eV": 2.54, "spin_orbit_coupling_included": true, "bare_ionisation_energy_eV": 2.84, "bare_electron_affinity_eV": -0.23}, "film": {"formula": "TaO2", "space_group": "P4_2/mnm", "lattice_lengths_A": [4.948, 4.948, 2.853], "face": "(110)", "cells_in_the_ending": 1, "outer_planes_before_relaxing": "O, Ta₂O₂ at 1.5 Å", "on_the_relaxed_bare_face": "each element's outermost atom lies at a depth of 0.0 Å for O and 1.2 Å for Ta", "note": "The lattice lengths are the unstrained crystal's, and the bare levels the strained film's.", "bare_work_function_eV": 3.91}, "fit": "3 cells of TaO₂(110) on 4 of KPrS₂(0001), with [1-10] along [10-10], in 61.3 Å² and 120 atoms; the film is strained by +4.1% and −1.7% in the plane and +0.4% along its normal", "values": {"electron_barrier_eV": 2.75, "hole_barrier_eV": 0.32, "work_of_separation_J_per_m2": 0.32, "shortest_distance_across_A": 2.59, "interface_dipole_eV": 1.39}, "standard_errors": {"electron_barrier_eV": 0.2, "hole_barrier_eV": 0.2, "interface_dipole_eV": 0.2}, "definitions": {"electron_barrier_eV": "The substrate's conduction edge less the Fermi level.", "hole_barrier_eV": "The Fermi level less the substrate's valence edge.", "work_of_separation_J_per_m2": "The energy to part the interface into two relaxed slabs, with the film still strained.", "shortest_distance_across_A": "The shortest distance between an atom of the substrate and one of the film.", "interface_dipole_eV": "How far joining raises the film's levels against the substrate's, from where a common vacuum level puts them.", "standard_errors": "Rough allowances for tied endings, a field in a slab, charge in r²SCAN's bands or a semimetal's gap on the k-mesh. They aren't statistical, and leave out the method's own error."}, "search": ["the learned potential PET-MAD, with D3's dispersion, relaxed 32 placings, and has a work of separation of 0.52 J/m² for this one", "KPrS₂(0001) is made neutral by a partly filled outer plane, and ends, before relaxing and in 2 cells of its face, in K, S₂ at 2.1 Å", "TaO₂ ends, before relaxing and in one cell of its face, in O, Ta₂O₂ at 1.5 Å", "the potential has no spin, and was given La in place of Pr"], "other_endings": [], "bonding": "shortest distance across 2.59 Å (O–K, the film's atom first); contacts within 1.17 times their covalent radii and 0.7 Å of both atoms' shortest: O–K 4.9 per nm² at 2.59–2.99 Å", "structure": {"cell_A": [[0.0, 7.287, 0.0], [-8.415, 0.0, 0.0], [0.0, 0.0, 50.4]], "symbols": "K S S Pr Pr S S K K S S Pr Pr S S K K S S Pr Pr S S K K S S Pr Pr S S K K S S Pr Pr S S K K S S Pr Pr S S K O Ta Ta O O O O Ta Ta O O O O Ta Ta O O O O Ta Ta O O O O Ta Ta O O O O Ta Ta O O O O Ta Ta O O O O Ta Ta O O O O Ta Ta O O O O Ta Ta O O O O Ta Ta O O O O Ta Ta O O O", "substrate_atoms": 48, "positions_from_the_learned_potential_A": [[-2.11, 3.67, 6.93], [-4.21, 2.46, 8.7], [-2.11, 6.05, 8.76], [-2.11, 1.2, 10.26], [-0.01, 4.88, 10.34], [-0.0, 0.03, 11.87], [-2.11, 3.61, 11.87], [-0.0, 2.43, 13.94], [-2.1, 6.07, 13.94], [-2.1, 1.21, 16.04], [-4.21, 4.86, 16.04], [-0.0, 7.29, 17.59], [-2.1, 3.64, 17.59], [-2.1, 6.07, 19.14], [-0.0, 2.43, 19.14], [-2.1, 1.21, 21.24], [-0.0, 4.86, 21.24], [-4.21, 7.27, 23.25], [-2.11, 3.67, 23.23], [-2.12, 6.09, 24.9], [-0.0, 2.41, 24.78], [-0.01, 4.84, 26.37], [-2.09, 1.24, 26.29], [-1.97, 3.57, 28.28], [-6.31, 3.67, 6.93], [-0.0, 2.46, 8.7], [-6.31, 6.05, 8.76], [-6.31, 1.2, 10.26], [-4.21, 4.88, 10.34], [-4.21, 0.03, 11.87], [-6.31, 3.61, 11.87], [-4.21, 2.43, 13.94], [-6.31, 6.07, 13.94], [-6.31, 1.21, 16.04], [-8.41, 4.86, 16.04], [-4.21, 7.29, 17.59], [-6.31, 3.64, 17.59], [-6.31, 6.07, 19.14], [-4.21, 2.43, 19.14], [-6.31, 1.21, 21.24], [-4.21, 4.86, 21.24], [-0.0, 7.26, 23.25], [-6.31, 3.67, 23.23], [-6.31, 6.09, 24.9], [-4.21, 2.42, 24.83], [-4.21, 4.82, 26.42], [-6.33, 1.24, 26.3], [-6.45, 3.58, 28.26], [-0.07, 5.71, 43.47], [-0.07, 2.05, 41.9], [-1.48, 5.69, 42.19], [-1.48, 0.56, 42.29], [-1.48, 3.54, 42.29], [-0.08, 5.7, 40.7], [-0.08, 2.05, 40.06], [-0.08, 5.7, 38.56], [-1.48, 2.05, 38.5], [-1.48, 4.12, 38.61], [-1.48, 7.28, 38.61], [-0.08, 2.05, 37.03], [-0.08, 5.7, 36.54], [-0.08, 2.06, 35.02], [-1.45, 5.7, 35.04], [-1.48, 0.47, 35.0], [-1.49, 3.64, 34.99], [-0.08, 5.75, 33.43], [-0.08, 2.04, 33.0], [-0.08, 5.77, 31.52], [-1.37, 1.56, 31.5], [-1.5, 4.48, 31.01], [-1.63, 7.01, 30.86], [-0.07, 2.3, 30.3], [-2.88, 5.71, 43.47], [-2.87, 2.05, 41.9], [-4.28, 5.69, 42.19], [-4.28, 0.56, 42.29], [-4.28, 3.54, 42.29], [-2.88, 5.7, 40.7], [-2.88, 2.05, 40.06], [-2.88, 5.7, 38.56], [-4.28, 2.05, 38.5], [-4.29, 4.12, 38.61], [-4.29, 7.28, 38.61], [-2.88, 2.05, 37.03], [-2.88, 5.7, 36.54], [-2.89, 2.05, 34.97], [-4.29, 5.7, 35.08], [-4.28, 0.47, 35.0], [-4.29, 3.63, 34.95], [-2.88, 5.72, 33.52], [-2.83, 1.96, 32.91], [-2.93, 5.68, 31.64], [-4.28, 2.07, 31.36], [-4.28, 4.08, 31.47], [-4.28, 7.22, 31.43], [-2.83, 2.04, 30.21], [-5.68, 5.71, 43.47], [-5.68, 2.05, 41.9], [-7.09, 5.69, 42.19], [-7.09, 0.56, 42.29], [-7.09, 3.54, 42.29], [-5.69, 5.7, 40.7], [-5.69, 2.05, 40.06], [-5.69, 5.7, 38.56], [-7.09, 2.05, 38.5], [-7.09, 4.12, 38.61], [-7.09, 7.28, 38.61], [-5.69, 2.05, 37.03], [-5.69, 5.7, 36.54], [-5.68, 2.05, 34.97], [-7.12, 5.7, 35.04], [-7.09, 0.48, 35.0], [-7.09, 3.64, 34.99], [-5.69, 5.72, 33.52], [-5.74, 1.96, 32.91], [-5.62, 5.67, 31.65], [-7.19, 1.56, 31.51], [-7.06, 4.48, 31.05], [-6.93, 7.0, 30.89], [-5.73, 2.04, 30.21]], "relaxed_positions_A": [[-2.11, 3.67, 6.93], [-4.21, 2.46, 8.7], [-2.11, 6.05, 8.76], [-2.11, 1.2, 10.26], [-0.01, 4.88, 10.34], [-0.0, 0.03, 11.87], [-2.11, 3.61, 11.87], [0.0, 2.43, 13.94], [-2.1, 6.07, 13.94], [-2.1, 1.21, 16.04], [-4.21, 4.86, 16.04], [0.0, 7.29, 17.59], [-2.1, 3.64, 17.59], [-2.1, 6.07, 19.14], [0.0, 2.43, 19.14], [-2.1, 1.21, 21.24], [0.0, 4.86, 21.24], [-4.23, 7.28, 23.34], [-2.13, 3.67, 23.32], [-2.13, 6.1, 24.92], [-0.01, 2.41, 24.82], [-0.03, 4.86, 26.41], [-2.1, 1.23, 26.36], [-1.98, 3.52, 28.24], [-6.31, 3.67, 6.93], [-0.0, 2.46, 8.7], [-6.31, 6.05, 8.76], [-6.31, 1.2, 10.26], [-4.21, 4.88, 10.34], [-4.21, 0.03, 11.87], [-6.31, 3.61, 11.87], [-4.21, 2.43, 13.94], [-6.31, 6.07, 13.94], [-6.31, 1.21, 16.04], [-8.41, 4.86, 16.04], [-4.21, 7.29, 17.59], [-6.31, 3.64, 17.59], [-6.31, 6.07, 19.14], [-4.21, 2.43, 19.14], [-6.31, 1.21, 21.24], [-4.21, 4.86, 21.24], [-0.01, 7.26, 23.33], [-6.31, 3.68, 23.33], [-6.32, 6.1, 24.93], [-4.22, 2.42, 24.88], [-4.22, 4.84, 26.53], [-6.34, 1.24, 26.38], [-6.47, 3.61, 28.2], [0.07, 5.7, 43.36], [0.07, 2.04, 41.8], [-1.34, 5.68, 42.08], [-1.34, 0.55, 42.18], [-1.34, 3.53, 42.19], [0.06, 5.68, 40.6], [0.06, 2.04, 39.96], [0.06, 5.69, 38.45], [-1.34, 2.04, 38.39], [-1.34, 4.11, 38.5], [-1.34, 7.27, 38.5], [0.06, 2.04, 36.93], [0.06, 5.69, 36.44], [-0.06, 2.04, 34.91], [-1.29, 5.69, 35.02], [-1.33, 0.4, 34.98], [-1.33, 3.69, 35.0], [0.03, 5.66, 33.45], [0.37, 2.0, 32.93], [-0.15, 5.69, 31.53], [-1.33, 2.11, 31.91], [-1.36, 4.07, 31.8], [-1.3, 7.34, 31.72], [0.0, 2.2, 30.36], [-2.74, 5.7, 43.36], [-2.73, 2.04, 41.8], [-4.14, 5.68, 42.08], [-4.14, 0.55, 42.18], [-4.14, 3.53, 42.19], [-2.74, 5.68, 40.6], [-2.74, 2.04, 39.96], [-2.74, 5.69, 38.45], [-4.14, 2.04, 38.39], [-4.14, 4.11, 38.5], [-4.15, 7.27, 38.5], [-2.74, 2.04, 36.93], [-2.74, 5.69, 36.44], [-2.65, 2.05, 34.9], [-4.27, 5.69, 34.95], [-4.19, 0.5, 34.91], [-4.19, 3.59, 34.92], [-2.74, 5.71, 33.56], [-3.05, 2.06, 32.91], [-2.74, 5.73, 31.62], [-4.1, 2.09, 31.26], [-4.11, 4.14, 31.28], [-4.17, 7.28, 31.31], [-2.55, 2.03, 30.29], [-5.54, 5.7, 43.36], [-5.54, 2.04, 41.8], [-6.94, 5.68, 42.08], [-6.95, 0.55, 42.18], [-6.95, 3.53, 42.19], [-5.55, 5.68, 40.6], [-5.55, 2.04, 39.96], [-5.55, 5.69, 38.45], [-6.95, 2.04, 38.39], [-6.95, 4.11, 38.5], [-6.95, 7.27, 38.5], [-5.55, 2.04, 36.93], [-5.55, 5.69, 36.44], [-5.51, 2.04, 34.87], [-6.89, 5.68, 34.91], [-6.92, 0.54, 34.91], [-6.92, 3.54, 34.91], [-5.56, 5.66, 33.3], [-5.57, 2.05, 32.77], [-5.4, 5.68, 31.45], [-6.97, 1.65, 31.33], [-6.97, 4.57, 30.99], [-6.99, 7.05, 31.2], [-5.6, 2.06, 30.08]], "largest_force_eV_per_A": 0.077}, "notes_on_the_results": {"warnings": ["KPrS₂'s bare levels, and so the dipole, are those of its partly filled plane, and may be far from a real surface's. So may the line-up, where the crystals hardly bond.", "The Fermi level has reached r²SCAN's own valence band, whose carriers hold it back, so the barriers are less sure. The edges are read just behind the relaxed atoms."]}, "run_times": ["structure search with the learned potential PET-MAD and D3 (120 atoms): 265 s on 16 vCPUs (AMD EPYC).", "r²SCAN+rVV10 potentials and edges of a bulk crystal in our DFT code (4 atoms): 5 s on 16 vCPUs (AMD EPYC).", "HSE06 band edges of a bulk crystal in our DFT code (4 atoms): 12 s on 16 vCPUs (AMD EPYC).", "r²SCAN+rVV10 relaxation of a slab in our DFT code, 6 runs (48 to 120 atoms): 28 to 1,241 s each on 16 vCPUs (AMD EPYC, Intel Xeon).", "r²SCAN+rVV10 single point of a slab in our DFT code, 3 runs (48 to 120 atoms): 62 to 303 s each on 16 vCPUs (AMD EPYC)."]}